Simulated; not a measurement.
{"title": "Diffusion of Cl through HfC, as an interstitial", "series": ["Cl in conducting carbides, between the sites", "Light impurities in HfC, between the sites"], "method": "Plane-wave PAW DFT in VASP 6.6.1, in a neutral periodic cell of the ideal crystal, of fixed size, with no spin–orbit coupling. The supercells have no spin, though PBEsol tested the guest's main structures for a moment. The learned potentials PET-OMat-S 1.0 and PET-MAD-S 1.6 proposed structures and shaped the optimiser's steps, and give none of the values. r²SCAN relaxed them with quicker settings: a coarse 2×2×2 k-mesh, a smearing of 0.2 eV, a cutoff of 400 eV, and softer PAW datasets, some with fewer semicore shells. Those also gave the guest's force constants, by central differences with the host held still. Its final energies are single points at 500 eV, with the recommended or harder datasets, on a 5×5×5 mesh in the coarse mesh's density (Harris's energy), extrapolated from a smearing of 0.1 eV to none. For those each structure was given any symmetry that it had within 0.1 Å, and stretched to those datasets' lattice, which was relaxed at 800 eV. r²SCAN+rVV10, PBEsol and RPBE gave single points at those structures on the coarse mesh, stretched to each one's own lattice (for r²SCAN+rVV10 only to first order, by the pressure), and take r²SCAN's correction for the mesh and its force constants. Each relaxed its own gases and elements.", "search": "Between them the potentials found 37 forms and tried 242 paths. r²SCAN's runs on those that could matter numbered 60 for single points, 2 for relaxations and 2 for searches for saddles. Each new saddle that converged was followed down to its ends. Twenty random cases were searched again, harder and from another seed but with the same potentials. They gave no path that was over 0.02 eV (1%) lower. The guest may push out a host atom that stays near, but the crystal has no other defect. In a real film, grain boundaries are often much faster than the lattice.", "definitions": "A migration barrier is the highest saddle of the lowest path found on which the guest can travel without end in those directions, over its lowest form. Directions are on the conventional cell's three axes. The diffusivity is a lone interstitial's, from harmonic transition-state theory for each hop found, summed over the crystal's network of them. It counts only the guest's own vibrations, and leaves out the host's, tunnelling, recrossing, expansion, melting and changes of phase. The theory fails where a barrier is under a few kT, and an error of 0.1 eV is 0.75 decades at 400 °C. The activation energy and D₀ are those of the tangent to ln D against 1/kT. The permeability is the interstitials' steady flux times a film's thickness, with 1 bar of each named gas on one side and no guest on the other. It assumes a dilute solution, surfaces in equilibrium with the gases, and that no compound of the guest forms, so under a reactive gas it's only a coefficient, to be scaled down to the guest's real activity. A relaxation volume is the defect's swelling of the crystal at a fixed shape: the rise in the cell's pressure times its volume, over the bulk modulus for an even scaling of the perfect crystal. A free crystal's can differ much where the crystal is anisotropic or its atoms shift under pressure, and a small one even in sign. The strain energy is roughly what the even swelling would release, and hasn't been taken off.", "known_errors": "We found no sound measurement for this sort of guest and host, so these values are unchecked. In tests, a still finer mesh moved barriers by up to 0.04 eV (3%) in eight cases, harder datasets at 600 eV by up to 0.01 eV (1%) in six, and a self-consistent density by as much in five. The fine mesh's own correction can be 0.2 eV (about 10%), so the path that the coarse one chose may not be quite the lowest. The cell's size wasn't tested. Relaxation volumes come from the coarse mesh, and were up to 12% off for five interstitials, and probably about 20% for copper's vacancy, though one doubtful test gave 50%. A hop that seemed to lie well under the highest had only one single point, which can miss its top.", "doubts": ["Some of these results are doubtful; see the notes after them."], "host": {"name": "HfC", "structure": "rock salt", "space_group": "Fm-3m (225)", "r²SCAN lattice constants, Å": [4.639, 4.639, 4.639], "r²SCAN bulk modulus, under a uniform stretch with no relaxation, GPa": 252, "supercell": "128 sites, about 13 Å or more from their images", "formation energy, eV per atom": {"r²SCAN": -1.16, "r²SCAN+rVV10": -1.17, "PBEsol": -1.01, "RPBE": -0.98}, "r²SCAN mean Bader charges, e": {"Hf": 2.0, "C": -2.0}}, "traps": "In r²SCAN, the C vacancy binds this guest by 5.32 eV. In r²SCAN, the Hf vacancy binds this guest by 6.41 eV. That vacancy isn't a plain one: when alone a host atom leaves its site, and with the guest a host atom leaves its site. With vacancies in equilibrium, r²SCAN has at most about 10^-27 of the guests as interstitials at 400 °C. So a measured diffusivity would be that much lower, unless the guest moves faster with vacancies, which wasn't calculated. Such traps lower the effective diffusivity, but not the steady permeation by interstitials.", "values": {"migration barrier in all three dimensions, eV": {"static": {"r²SCAN": 5.41, "r²SCAN+rVV10": 5.39, "PBEsol": 5.17, "RPBE": 4.94}, "with zero-point energies": {"r²SCAN": 5.41, "r²SCAN+rVV10": 5.39, "PBEsol": 5.16, "RPBE": 4.93}}, "agreement": "r²SCAN, r²SCAN+rVV10, PBEsol and RPBE put the lowest static barrier from 4.94 to 5.41 eV, a spread of 9% of r²SCAN's value.", "diffusivity": {"log₁₀ D, with D in m²/s": {"100 °C": {"r²SCAN": -80.8, "r²SCAN+rVV10": -80.5, "PBEsol": -77.4, "RPBE": -74.5}, "400 °C": {"r²SCAN": -48.3, "r²SCAN+rVV10": -48.2, "PBEsol": -46.3, "RPBE": -44.9}, "800 °C": {"r²SCAN": -33.3, "r²SCAN+rVV10": -33.2, "PBEsol": -31.9, "RPBE": -31.2}}, "activation energy at 400 °C, eV": {"r²SCAN": 5.39, "r²SCAN+rVV10": 5.37, "PBEsol": 5.15, "RPBE": 4.91}, "log₁₀ D₀ at 400 °C, with D₀ in m²/s": {"r²SCAN": -7.9, "r²SCAN+rVV10": -8.0, "PBEsol": -7.7, "RPBE": -8.1}}, "log₁₀ of the permeability, in atoms m⁻¹ s⁻¹": {"under Cl₂": {"100 °C": {"r²SCAN": -112.6, "r²SCAN+rVV10": -111.0, "PBEsol": -110.0, "RPBE": -112.3}, "400 °C": {"r²SCAN": -54.7, "r²SCAN+rVV10": -53.8, "PBEsol": -53.2, "RPBE": -54.6}, "800 °C": {"r²SCAN": -27.8, "r²SCAN+rVV10": -27.3, "PBEsol": -26.8, "RPBE": -27.8}}, "under HCl and H₂": {"100 °C": {"r²SCAN": -125.9, "r²SCAN+rVV10": -124.2, "PBEsol": -122.8, "RPBE": -124.8}, "400 °C": {"r²SCAN": -62.3, "r²SCAN+rVV10": -61.4, "PBEsol": -60.5, "RPBE": -61.7}, "800 °C": {"r²SCAN": -32.7, "r²SCAN+rVV10": -32.1, "PBEsol": -31.5, "RPBE": -32.3}}}}, "the lowest form, in r²SCAN": {"form": "The guest is on a site of C, 0.02 Å from its centre. Site with no atom of its own within 0.7 Å: C (3.3 Å from the guest). An atom of C (2.8 Å from the guest) lies off the sites, or shares one. An atom of C (3.7 Å from the guest) lies off the sites, or shares one.", "guest's nearest atoms' distances, Å": {"Hf": [2.51, 2.51, 2.51, 2.52, 2.56, 2.57], "C": [2.79, 3.26]}, "guest's Bader charge, e": -0.9, "guest's Bader volume, Å³": 16.3, "quanta of the guest's vibrations, meV": [40, 41, 43], "relaxation volume, Å³": 21.9, "strain energy of the fixed cell, eV": 0.24, "atoms around the guest (x y z from it, Å)": "Hf -0.01 0.00 2.51; Hf -0.01 0.00 -2.51; Hf -2.51 -0.01 0.00; Hf -0.02 2.52 0.00; Hf 2.54 0.32 0.00; Hf -0.08 -2.57 0.00; C 2.22 -1.68 0.00; C -2.31 2.29 0.00; C -0.01 2.31 2.31; C -0.01 2.31 -2.31; C -2.31 -0.02 -2.31; C -2.31 -0.02 2.31; C 0.00 -2.33 -2.30; C 0.00 -2.33 2.30; C 2.31 0.03 2.32; C 2.31 0.03 -2.32; C -2.30 -2.33 0.00; C 2.29 2.44 0.00"}, "the highest saddle for travel in all three dimensions, in r²SCAN": {"on a hop in which": "the guest moves 0.84 Å", "form": "The guest lies 1.66 Å from the nearest site, which is one of C.", "guest's nearest atoms' distances, Å": {"C": [1.9, 2.36, 2.36, 2.36], "Hf": [2.24, 2.24, 2.24]}, "guest's Bader charge, e": -0.62, "guest's Bader volume, Å³": 12.0, "quanta of the guest's vibrations across the path, meV": [57, 57], "relaxation volume, Å³": 22.2, "strain energy of the fixed cell, eV": 0.24, "atoms around the guest (x y z from it, Å)": "C -1.09 -1.09 -1.09; Hf -1.12 -1.12 1.59; Hf -1.12 1.59 -1.12; Hf 1.59 -1.12 -1.12; C -1.06 1.49 1.49; C 1.49 -1.06 1.49; C 1.49 1.49 -1.06; Hf 1.42 1.42 1.42"}, "path": {"about": "These hops can be repeated without end, with any steps between forms that differ by under 0.35 Å, which are taken to have no barrier and aren't listed. Energies here are r²SCAN's with the quicker settings, which can be 0.1 eV or more off, over form A, which is the lowest. A form with no energy wasn't fully relaxed in DFT, and its shape may be a learned potential's.", "forms": {"A": {"energy, eV": 0.0, "form": "The guest is on a site of C, 0.02 Å from its centre. Site with no atom of its own within 0.7 Å: C (3.3 Å from the guest). An atom of C (2.8 Å from the guest) lies off the sites, or shares one. An atom of C (3.7 Å from the guest) lies off the sites, or shares one.", "guest's nearest atoms' distances, Å": {"Hf": [2.51, 2.51, 2.51, 2.52, 2.56, 2.57], "C": [2.79, 3.26]}}, "B": {"energy, eV": null, "form": "The guest lies 1.17 Å from the nearest site, which is one of C.", "guest's nearest atoms' distances, Å": {"C": [1.64]}}, "C": {"energy, eV": null, "form": "The guest lies 2.0 Å from the nearest site, which is one of Hf.", "guest's nearest atoms' distances, Å": {"C": [2.27, 2.27, 2.27, 2.27], "Hf": [2.27, 2.27, 2.27, 2.27]}}}, "hops": [{"from": "A", "to": "B", "in which": "an atom of C moves 2.42 Å and the guest moves 1.16 Å", "top, eV": 5.37}, {"from": "B", "to": "C", "in which": "the guest moves 0.84 Å", "top, eV": 5.46}, {"from": "C", "to": "B", "in which": "the guest moves 0.84 Å", "top, eV": 5.46}, {"from": "B", "to": "A", "in which": "an atom of C moves 2.42 Å and the guest moves 1.16 Å", "top, eV": 5.37}]}, "notes_on_the_results": {"doubts": ["So high a barrier has many rival paths, and may be too high."]}, "run_times": ["a perfect crystal, relaxed in r²SCAN in VASP, 4 runs (2 atoms): 63 to 262 s each on 32 vCPUs (AMD EPYC).", "a perfect crystal, relaxed in PBEsol in VASP, 3 runs (2 atoms): 49 to 167 s each on 32 vCPUs (AMD EPYC).", "a perfect crystal, relaxed in RPBE in VASP, 3 runs (2 atoms): 35 to 115 s each on 32 vCPUs (AMD EPYC, Intel Xeon).", "a perfect crystal, relaxed in r²SCAN+rVV10 in VASP, 3 runs (2 atoms): 68 to 176 s each on 32 vCPUs (AMD EPYC).", "a reference gas, relaxed in r²SCAN in VASP, with its vibrations, 3 runs (2 atoms): 197 to 272 s each on 16 vCPUs (AMD EPYC).", "a reference gas, relaxed in PBEsol in VASP, with its vibrations, 3 runs (2 atoms): 118 to 195 s each on 16 vCPUs (AMD EPYC).", "a reference gas, relaxed in RPBE in VASP, with its vibrations, 3 runs (2 atoms): 90 to 118 s each on 16 vCPUs (AMD EPYC).", "a reference gas, relaxed in r²SCAN+rVV10 in VASP, with its vibrations, 3 runs (2 atoms): 550 to 918 s each on 16 vCPUs (AMD EPYC).", "single points in r²SCAN and r²SCAN+rVV10 in VASP, with Bader charges by critic2, and r²SCAN's levels on the fine mesh, 5 runs (128 to 129 atoms): 4,411 to 13,250 s each on 32 vCPUs (AMD EPYC, Intel Xeon).", "a PBEsol single point in VASP, on the coarse mesh, 5 runs (128 to 129 atoms): 1,128 to 1,755 s each on 16 vCPUs (AMD EPYC).", "a RPBE single point in VASP, on the coarse mesh, 5 runs (128 to 129 atoms): 1,358 to 2,704 s each on 16 vCPUs (AMD EPYC, Intel Xeon).", "a search for forms and paths with the learned potential PET-OMat-S 1.0, which only proposes structures (129 atoms): 7,926 s on 8 vCPUs (AMD EPYC).", "a search for forms and paths with the learned potential PET-MAD-S 1.6, which only proposes structures (129 atoms): 9,722 s on 8 vCPUs (AMD EPYC).", "the choice of the next runs, with any further paths from the learned potential PET-OMat-S 1.0, 8 runs: 9 to 260 s each on 4 vCPUs (AMD EPYC, Intel Xeon).", "a r²SCAN single point in VASP, to screen a proposed structure, 60 runs (129 atoms): 616 to 3,332 s each on 16 vCPUs (AMD EPYC, Intel Xeon).", "a r²SCAN relaxation in VASP, with the guest's force constants, 2 runs (129 atoms): 3,046 to 5,408 s each on 32 vCPUs (AMD EPYC).", "a r²SCAN search for a saddle in VASP, with the guest's force constants and a descent to its ends, 2 runs (129 atoms): 4,235 to 12,653 s each on 32 vCPUs (AMD EPYC, Intel Xeon).", "PBEsol single points in VASP, with and without spin, 2 runs (129 atoms): 1,944 to 2,040 s each on 16 vCPUs (AMD EPYC)."]}